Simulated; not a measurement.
{"material": "Pm-3m ZrRh₃(110) on Pbam Bi₂Al₄O₉(010)", "family": "metals on semiconductors and insulators", "design": {"substrate": "Bi2Al4O9", "film": "ZrRh3", "fit": 1}, "method": "One abrupt interface between two stoichiometric slabs in vacuum, at 0 K, with the film strained to the substrate. Indices are on the axes of each space group's standard setting. Each crystal was relaxed beforehand in r²SCAN+rVV10 in VASP. The learned potential PET-MAD ranked its faces and endings, and with D3 chose the arrangement, and but for magnetic metals and some other magnets set the film's thinning and inner displacements and each slab's far face, which DFT holds as they are. r²SCAN+rVV10 in our DFT code (PAW, 480 eV, dipole correction) relaxed up to 6 Å on each side of the interface, and the same atoms of each slab alone, for up to three pairs of endings. The values are those of the pair with the highest work of separation less the cost of its two cuts, which is the potential's less what the bare slabs gain in DFT. Band edges are those of the unstrained bulk crystals in HSE06, plus any spin–orbit shift from r²SCAN in VASP, lined up by the atoms' potentials in each slab's middle, and followed to the interface along any field there.", "check_against_measurements": {"summary": "The barriers were compared with published measurements on 249 pairs, whatever face was measured and with a pair's two barriers related by its measured gap, and were 0.45 eV off for electrons and 0.53 for holes (root mean square), with the largest misses on wide gaps. Their differences between two substrates under one metal beat predicting none, though for electrons only narrowly without the gaps of over 5 eV, but those between two metals on one substrate didn't: they were 0.44 eV off against 0.38, though 70% of those measured at 0.2 eV or more had the right sign. The works were compared with those of 62 pairs, mostly from liquid drops on ceramics or glass and then raised by 28% (the median by which the solid metals' calculated surface energies exceed their liquids' measured surface tensions), and were 0.76 J/m² too high on average, most of all on nitrides, SiC and diamond, and their differences were worse than predicting none (1.04 against 0.54 J/m²). The dipole is unchecked. Where two metals' barriers were calculated to differ by 0.65 eV or more, the measured difference was typically a third of that, so a ranking of metals is the calculation's, and may not hold in real contacts. The 25 electron barriers that were calculated at 0.6 eV or less, with 1.5 eV or more for holes, were 0.5 eV too low on average. About a fifth of the library was added after this comparison: most of its magnets, ordered alloys and semimetals, every crystal of over 24 atoms, and those with Pr, Nd or a noble gas. Eleven electron barriers with those metals, seven of them Cr's, were then 0.77 eV off, or 0.43 without Cr on BN, which was 2.2 eV too low. Three more were stopped unfinished.", "properties": {"electron barrier": {"bar": "missed, with an error in a change of substrate of 0.63 eV, against a bar of 0.40 and 1.31 for predicting no change", "least_change_taken_as_resolved": "0.65 eV"}, "hole barrier": {"bar": "missed, with an error in a change of substrate of 0.80 eV, against a bar of 0.40 and 1.71 for predicting no change", "least_change_taken_as_resolved": "0.8 eV"}}, "failed": {"a barrier's change between two metals on one substrate": "an error of 0.44 eV, against a bar of 0.40 and 0.38 for predicting no change", "work of separation": "an error in a change of 1.04 J/m², against a bar of 0.45 and 0.54 for predicting no change"}}, "known_limit": "Against measurements of liquid metals on crystals with a gap, this method's works of separation did worse than predicting no change. They are those of ideal, clean faces, and can be many times the measured ones, above all on diamond, SiC and nitrides.", "warnings": ["Only those faces of Bi₂Al₄O₉ that have small cells were tried, so it may have one of lower energy.", "Nothing tests how far the two crystals would react in time, or whether this interface could be grown. Other faces, endings or oxygen contents can give very different values."], "caution": "Some of these results are doubtful; see the notes after them.", "substrate": {"formula": "Bi2Al4O9", "space_group": "Pbam", "lattice_lengths_A": [7.695, 8.102, 5.677], "face": "(010)", "cells_in_the_ending": 1, "outer_planes_before_relaxing": "Bi, O₂ at 0.3 Å, Al at 1.4 Å, O₂ at 2.1 Å", "on_the_relaxed_bare_face": "each element's outermost atom lies at a depth of 0.0 Å for Bi, 0.3 Å for O and 1.5 Å for Al", "hse06_gap_eV": 3.86, "r2scan_rvv10_gap_without_spin_orbit_coupling_eV": 3.17, "spin_orbit_coupling_included": true, "bare_ionisation_energy_eV": 6.43, "bare_electron_affinity_eV": 2.57}, "film": {"formula": "ZrRh3", "space_group": "Pm-3m", "lattice_lengths_A": [3.922, 3.922, 3.922], "face": "(110)", "cells_in_the_ending": 1, "outer_planes_before_relaxing": "ZrRh, Rh₂ at 1.4 Å, ZrRh at 2.8 Å", "on_the_relaxed_bare_face": "each element's outermost atom lies at a depth of 0.0 Å for Rh and 0.1 Å for Zr", "note": "The lattice lengths are the unstrained crystal's, and the bare levels the strained film's.", "bare_work_function_eV": 3.92}, "fit": "2 cells of ZrRh₃(110) on 1 of Bi₂Al₄O₉(010), with [1-10] along [001], in 43.7 Å² and 115 atoms; the film is strained by +2.4% and −1.9% in the plane and +0.4% along its normal", "values": {"electron_barrier_eV": 1.22, "hole_barrier_eV": 2.64, "work_of_separation_J_per_m2": 1.62, "shortest_distance_across_A": 2.04, "interface_dipole_eV": 0.13}, "standard_errors": {}, "definitions": {"electron_barrier_eV": "The substrate's conduction edge less the Fermi level.", "hole_barrier_eV": "The Fermi level less the substrate's valence edge.", "work_of_separation_J_per_m2": "The energy to part the interface into two relaxed slabs, with the film still strained.", "shortest_distance_across_A": "The shortest distance between an atom of the substrate and one of the film.", "interface_dipole_eV": "How far joining raises the film's levels against the substrate's, from where a common vacuum level puts them."}, "search": ["the learned potential PET-MAD, with D3's dispersion, relaxed 32 placings of 2 pairs of endings, and has a work of separation of 1.78 J/m² for this one", "Bi₂Al₄O₉ ends, before relaxing and in one cell of its face, in Bi, O₂ at 0.3 Å, Al at 1.4 Å, O₂ at 2.1 Å", "ZrRh₃ ends, before relaxing and in one cell of its face, in ZrRh, Rh₂ at 1.4 Å, ZrRh at 2.8 Å"], "other_endings": ["in the same DFT with ZrRh₃ ending in Rh₂, ZrRh at 1.4 Å, Rh₂ at 2.8 Å, which ranks 0.49 J/m² behind: electron barrier 0.89 eV, hole barrier 2.97 eV, dipole +0.97 eV and work of separation 1.13 J/m², with a bare work function of 4.43 eV for ZrRh₃ and Rh–O nearest across (its joined cell's furthest atom, of O, moved 0.39 Å)"], "bonding": "shortest distance across 2.04 Å (Zr–O, the film's atom first); contacts within 1.17 times their covalent radii and 0.7 Å of both atoms' shortest: Zr–O 4.6 per nm² at 2.04 Å, Rh–O 4.6 per nm² at 2.21 Å, Rh–Bi 9.2 per nm² at 2.57–2.76 Å", "structure": {"cell_A": [[5.677, 0.0, 0.0], [0.0, 7.695, 0.0], [0.0, 0.0, 50.4]], "symbols": "Bi O O Al O O Al Al O O O Al Bi O O O O Bi Al O O Al Al O O O Al Bi O O O O Bi Al O O Al Al O O O Al Bi O O O O Bi Al O O Al Al O O O Al Bi O O O O Bi Al O O Al Al O O O Al O O Bi Rh Rh Zr Rh Rh Rh Zr Rh Rh Rh Zr Rh Rh Rh Zr Rh Rh Rh Zr Rh Rh Rh Zr Rh Rh Rh Zr Rh Rh Rh Zr Rh Rh Rh Zr Rh Rh Rh Zr Rh", "substrate_atoms": 75, "positions_from_the_learned_potential_A": [[5.57, 1.95, 7.59], [1.67, 2.85, 7.84], [4.44, 3.17, 8.76], [2.82, 2.62, 9.12], [2.89, 0.83, 9.41], [0.07, 0.73, 9.35], [4.26, 7.64, 10.28], [1.49, 7.62, 10.27], [2.35, 3.44, 10.59], [0.03, 6.53, 10.74], [2.86, 6.43, 10.65], [2.77, 4.88, 11.49], [0.13, 2.69, 11.48], [1.45, 0.92, 11.83], [4.27, 0.93, 11.82], [4.23, 4.78, 12.52], [1.39, 4.86, 12.61], [5.62, 6.42, 12.88], [2.87, 1.15, 12.9], [2.83, 2.78, 13.53], [0.0, 2.75, 13.67], [1.48, 3.85, 14.22], [4.2, 3.85, 14.22], [2.84, 0.0, 14.22], [0.0, 4.95, 14.77], [2.84, 4.91, 14.93], [2.84, 6.55, 15.53], [0.0, 1.28, 15.56], [1.42, 2.87, 15.89], [4.26, 2.87, 15.89], [4.26, 6.72, 16.6], [1.42, 6.72, 16.6], [0.0, 5.13, 16.93], [2.84, 2.7, 16.96], [2.84, 1.06, 17.56], [0.0, 1.1, 17.72], [4.2, 0.0, 18.27], [1.48, 0.0, 18.27], [2.84, 3.85, 18.27], [0.0, 6.59, 18.82], [2.84, 6.64, 18.98], [2.84, 4.99, 19.58], [0.0, 2.56, 19.61], [1.42, 0.97, 19.94], [4.26, 0.97, 19.94], [4.26, 4.82, 20.65], [1.42, 4.82, 20.65], [0.0, 6.41, 20.98], [2.84, 1.14, 21.01], [2.84, 2.79, 21.62], [0.0, 2.75, 21.77], [1.48, 3.85, 22.32], [4.2, 3.85, 22.32], [2.84, 0.0, 22.32], [5.68, 4.94, 22.92], [2.84, 4.9, 23.01], [2.84, 6.53, 23.6], [0.01, 1.31, 23.66], [1.43, 2.88, 24.0], [4.26, 2.87, 23.99], [4.23, 6.71, 24.71], [1.44, 6.71, 24.71], [5.67, 5.06, 25.07], [2.85, 2.78, 25.07], [2.84, 1.19, 25.87], [5.68, 1.14, 25.83], [4.24, 0.01, 26.24], [1.43, 0.01, 26.24], [2.88, 4.16, 26.1], [5.67, 6.76, 27.03], [2.83, 6.85, 27.18], [2.85, 5.08, 27.53], [4.1, 4.79, 28.76], [1.61, 4.73, 28.76], [0.01, 6.87, 29.39], [1.39, 6.92, 42.81], [4.32, 6.92, 42.81], [2.85, 5.0, 41.59], [0.01, 5.0, 41.54], [4.26, 6.92, 40.16], [1.45, 6.92, 40.16], [0.01, 5.0, 38.78], [2.85, 5.0, 38.78], [1.43, 6.92, 37.41], [4.27, 6.92, 37.41], [2.85, 5.0, 36.01], [0.01, 5.0, 36.01], [4.29, 6.91, 34.64], [1.42, 6.91, 34.63], [0.01, 5.03, 33.21], [2.85, 5.04, 33.24], [1.47, 6.93, 31.78], [4.23, 6.93, 31.78], [2.85, 4.91, 30.39], [0.02, 4.32, 30.22], [1.39, 3.07, 42.81], [4.32, 3.07, 42.81], [2.85, 1.15, 41.59], [0.01, 1.15, 41.54], [4.26, 3.07, 40.16], [1.45, 3.07, 40.16], [0.01, 1.15, 38.78], [2.85, 1.15, 38.78], [1.43, 3.07, 37.41], [4.27, 3.07, 37.41], [2.85, 1.15, 36.01], [0.01, 1.15, 36.01], [4.28, 3.08, 34.64], [1.42, 3.08, 34.64], [0.01, 1.12, 33.23], [2.85, 1.1, 33.24], [1.5, 3.09, 31.96], [4.2, 3.09, 31.95], [2.85, 1.2, 30.61], [0.01, 1.51, 30.5]], "relaxed_positions_A": [[5.57, 1.95, 7.59], [1.67, 2.85, 7.84], [4.44, 3.17, 8.76], [2.82, 2.62, 9.12], [2.89, 0.83, 9.41], [0.07, 0.73, 9.35], [4.26, 7.64, 10.28], [1.49, 7.62, 10.27], [2.35, 3.44, 10.59], [0.03, 6.53, 10.74], [2.86, 6.43, 10.65], [2.77, 4.88, 11.49], [0.13, 2.69, 11.48], [1.45, 0.92, 11.83], [4.27, 0.93, 11.82], [4.23, 4.78, 12.52], [1.39, 4.86, 12.61], [5.62, 6.42, 12.88], [2.87, 1.15, 12.9], [2.83, 2.78, 13.53], [0.0, 2.75, 13.67], [1.48, 3.85, 14.22], [4.2, 3.85, 14.22], [2.84, 0.0, 14.22], [0.0, 4.95, 14.77], [2.84, 4.91, 14.93], [2.84, 6.55, 15.53], [0.0, 1.28, 15.56], [1.42, 2.87, 15.89], [4.26, 2.87, 15.89], [4.26, 6.72, 16.6], [1.42, 6.72, 16.6], [0.0, 5.13, 16.93], [2.84, 2.7, 16.96], [2.84, 1.06, 17.56], [0.0, 1.1, 17.72], [4.2, 0.0, 18.27], [1.48, 0.0, 18.27], [2.84, 3.85, 18.27], [0.0, 6.59, 18.82], [2.84, 6.64, 18.98], [2.84, 4.99, 19.58], [0.0, 2.56, 19.61], [1.42, 0.97, 19.94], [4.26, 0.97, 19.94], [4.26, 4.82, 20.65], [1.42, 4.82, 20.65], [0.0, 6.41, 20.98], [2.84, 1.14, 21.01], [2.84, 2.79, 21.62], [0.0, 2.75, 21.77], [1.48, 3.85, 22.32], [4.2, 3.85, 22.32], [2.84, 0.0, 22.32], [5.68, 4.95, 22.91], [2.84, 4.9, 23.01], [2.84, 6.53, 23.6], [0.0, 1.32, 23.69], [1.43, 2.88, 24.0], [4.25, 2.88, 24.0], [4.24, 6.73, 24.69], [1.44, 6.73, 24.69], [5.67, 5.1, 25.09], [2.84, 2.79, 25.08], [2.84, 1.19, 25.86], [5.68, 1.16, 25.86], [4.24, 0.0, 26.25], [1.43, 0.0, 26.25], [2.85, 4.18, 26.11], [5.68, 6.7, 26.97], [2.84, 6.85, 27.16], [2.84, 5.09, 27.56], [4.09, 4.77, 28.78], [1.6, 4.76, 28.78], [0.0, 7.01, 29.43], [1.39, 6.98, 42.84], [4.31, 6.97, 42.84], [2.85, 5.05, 41.62], [0.01, 5.05, 41.56], [4.25, 6.98, 40.19], [1.44, 6.98, 40.19], [0.01, 5.05, 38.81], [2.84, 5.05, 38.81], [1.42, 6.98, 37.43], [4.26, 6.98, 37.44], [2.84, 5.05, 36.04], [0.01, 5.05, 36.04], [4.27, 6.97, 34.67], [1.42, 6.97, 34.67], [0.0, 5.08, 33.27], [2.84, 5.12, 33.28], [1.45, 6.96, 31.78], [4.23, 6.96, 31.78], [2.84, 4.92, 30.39], [0.0, 4.48, 30.29], [1.39, 3.13, 42.84], [4.31, 3.12, 42.84], [2.85, 1.2, 41.62], [0.01, 1.2, 41.56], [4.25, 3.13, 40.19], [1.44, 3.13, 40.19], [0.01, 1.21, 38.81], [2.84, 1.2, 38.81], [1.42, 3.13, 37.43], [4.26, 3.13, 37.44], [2.84, 1.2, 36.04], [0.01, 1.2, 36.04], [4.27, 3.13, 34.67], [1.42, 3.13, 34.67], [0.0, 1.16, 33.26], [2.84, 1.14, 33.26], [1.48, 3.15, 31.99], [4.2, 3.15, 31.99], [2.84, 1.24, 30.68], [0.0, 1.65, 30.5]], "largest_force_eV_per_A": 0.162}, "notes_on_the_results": {"warnings": ["The crystals have begun to react or mix, and the values include that. These atoms have lost at least half of their shortest bonds to their own crystal, and are bonded to the other: 1 Bi of Bi₂Al₄O₉ (from O to Rh)."]}, "run_times": ["structure search with the learned potential PET-MAD and D3 (115 atoms): 380 s on 16 vCPUs (AMD EPYC).", "r²SCAN+rVV10 potentials and edges of a bulk crystal in our DFT code (30 atoms): 7 s on 16 vCPUs (AMD EPYC).", "HSE06 band edges of a bulk crystal in our DFT code (30 atoms): 16 s on 60 vCPUs (AMD EPYC).", "r²SCAN+rVV10 relaxation of a slab in our DFT code, 5 runs (40 to 115 atoms): 30 to 532 s each on 16 vCPUs (AMD EPYC, Intel Xeon).", "r²SCAN+rVV10 single point of a slab in our DFT code, 5 runs (40 to 115 atoms): 40 to 234 s each on 16 vCPUs (AMD EPYC)."]}